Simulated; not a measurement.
{"title": "Electromigration barriers: the Pd vacancy in Pd2Si", "crystal": {"formula": "Pd2Si", "structure": "Fe2P type", "space group": "P-62m (189)", "r²SCAN conventional cell's edges in Å, and its angles": [6.471, 6.471, 3.501, 90.0, 90.0, 120.0]}, "method": "Plane-wave PAW DFT in our DFT code, in a periodic cell of 108 sites, at the perfect crystal's lattice at 0 K, with no spin–orbit coupling or zero-point energy. The learned potential PET-MAD proposed the starting structures, and gives none of the values. Structures and vibrations are r²SCAN's, without spin, with 0.25 eV of Gaussian smearing and k-points about 0.22 Å⁻¹ apart. Energies are single points on an interpolated mesh that is three times as fine, extrapolated from 0.15 eV of smearing to none, each with a search for lower electronic and magnetic states at 0.32 Å⁻¹. PBEsol and RPBE take those structures, scaled to their own volumes of the crystal. The smooth cutoff's middle is 390 eV in r²SCAN and 360 eV in the others. Each energy is corrected to zero pressure, by r²SCAN's stress and bulk modulus. The vibrations of form 2 were run separately, in 8 minutes on an H100, and aren't among its listed runs.", "lab_check": "This method missed its lab check. The main method differed from the measured values of 12 energies of vacancies' formation and migration by 12% on average; 5 elements' activation energies of self-diffusion by 3% on average; 5 elements' diffusion coefficients at high temperatures by a factor of 6.9 on average (all too low); 7 tracers' activation energies in compounds by 27% on average (5 too high); and 4 tracers' diffusion coefficients in compounds by a factor of 110 on average (all too low). Those are in Al, Co, Cu, Mo, MoSi2, Ni2Si, Ni3Al, NiAl, TiAl and W, and we found no firm value for Ru, Rh or Ir. Only the compounds' tracers were outside our limits. Compounds were taken as exactly stoichiometric, though a slight excess of one element can move their energies by more than these misses.", "our_tests": "In r²SCAN, in five or six crystals of high symmetry, cells of over twice the size moved 24 single defects' formation energies by 2% on average (0.13 eV at most), and 10 vacancies' barriers by 2% (0.08 eV). One of those cells' 9 searches for an interstitial missed its lowest form, by 0.2 eV. Denser k-points moved such energies by under 1% on average, and prefactors by up to threefold. A second search, on another potential, repeated 20 of 20 defects' barriers, and VASP's single points differed on 13 by under 1% on average (0.04 eV at most). A search can still miss a lower form or route. ", "about": "As this defect travels it carries 1 Pd atom the other way. A migration barrier is the highest saddle of the lowest route found on which the defect advances without end, over the lowest form that has the same atoms, which needn't lie on that route. How much it carries depends on its number too, so the activation energy adds its formation energy, with atoms taken from or given to the bulk. That is an effective energy at 300 °C, with the chemical potentials that the bulk's single defects set at the exact composition. Rates are from classical harmonic transition-state theory, with the forms in equilibrium with each other, and are poor for barriers under about 0.15 eV. All methods use r²SCAN's vibrations of all the free atoms, in which any mode under 0.3 THz counts as that, but for a saddle's unstable one. Diffusion is that of a walk on the listed hops. A hop with no prefactor of its own takes that of r²SCAN's limiting one, and a form with no vibrations of its own takes the entropy of r²SCAN's lowest. The walk's count of parallel paths can be threefold off. The temperatures stand for a working chip, an accelerated test and the hottest step in making its wiring, at zero pressure. The current's force isn't calculated here. Lengths are in Å, volumes in Å³, charges in e and moments in μB. Directions have three indices. Bader charges are rough, and are left out where the program found their basins unstable.", "search": {"about": "The potential tried hops of near atoms of either element into an empty site, and of two in a chain where one alone fell back. The defect had to stay within about 5 Å across, with at most three further misplaced atoms or empty sites. It sought no saddle over 7 eV. r²SCAN screened the likely hops by single points, and refined the lowest routes by climbing-image elastic bands.", "on the potential": {"forms": 7, "elastic bands": 21}, "in r²SCAN": {"single points": 5, "relaxations": 2, "elastic bands": 2}}, "effective formation energy of its lowest form, eV": {"r²SCAN": 0.9, "PBEsol": 1.1, "RPBE": 0.82, "spread": "0.29 eV, or 30% of their mean size"}, "supercell": [[0.0, -11.2088, 0.0], [9.7071, 5.6044, 0.0], [0.0, 0.0, 14.0048]], "perfect crystal, in r²SCAN": {"Si": {"mean Bader charge": 0.78, "mean Bader volume": 10.82}, "Pd": {"mean Bader charge": -0.39, "mean Bader volume": 15.75}}, "forms, with energies over each method's lowest": [{"form": 1, "energy, eV": {"r²SCAN": 0.0, "PBEsol": 0.0, "RPBE": 0.0}, "in r²SCAN": {"parts": [{"part": "Pd vacancy", "site's multiplicity and symmetry": "3, m2m", "neighbours": {"Si": "2 at 2.33, 2 at 2.38", "Pd": "6 at 2.64, 2 at 2.93"}, "neighbours in the perfect cell": {"Si": "2 at 2.41, 2 at 2.45", "Pd": "2 at 2.82, 4 at 2.85, 2 at 2.97"}, "neighbours' mean Bader charges": {"Si": 0.83, "Pd": -0.37}}], "structure": {"elements, in order": "Si36Pd71", "positions": [[3.2235, -1.859, -0.0013], [6.4721, -3.7739, 0.0008], [3.2494, -5.6044, 1.7365], [3.2216, -1.8717, 3.447], [6.4854, -3.7391, 3.5345], [3.2527, -5.6043, 5.2467], [3.2372, -1.864, 7.0027], [6.4754, -3.7329, 7.002], [3.2535, -5.6046, 8.7584], [3.222, -1.8723, 10.5588], [6.4857, -3.7389, 10.4698], [3.2488, -5.6046, 12.2687], [-0.0089, -7.48, 0.0012], [3.2229, 1.8582, -0.0007], [-0.095, 0.0002, 1.6812], [0.0165, -7.4618, 3.5212], [3.2218, 1.8714, 3.4465], [0.0217, -0.0002, 5.2395], [0.0033, -7.4728, 7.0024], [3.2371, 1.8634, 7.0023], [0.0218, 0.0, 8.7658], [0.0163, -7.4616, 10.4828], [3.2215, 1.8714, 10.5594], [-0.0959, 0.0001, 12.3235], [6.4719, 3.7732, -0.0003], [-0.0093, -3.7277, 0.0012], [6.4844, 0.0003, 1.7483], [6.4852, 3.7392, 3.5338], [0.0161, -3.7465, 3.5211], [6.4609, -0.0001, 5.2359], [6.4748, 3.7329, 7.0021], [0.0027, -3.7358, 7.0028], [6.4598, 0.0001, 8.7687], [6.4848, 3.7389, 10.4704], [0.016, -3.7467, 10.4827], [6.4857, -0.0004, 12.2566], [0.8065, -1.4884, -0.0004], [4.0818, -4.1112, -0.0001], [5.8863, -5.6057, 1.6065], [1.9569, -3.4018, 1.7442], [5.219, -2.2117, 1.7371], [7.9912, -5.6046, 3.5275], [0.817, -1.4885, 3.4451], [4.1216, -4.1346, 3.4694], [5.781, -5.6052, 5.2668], [1.985, -3.3789, 5.2314], [5.1792, -2.1937, 5.2299], [8.0058, -5.6044, 7.0024], [0.8722, -1.4781, 7.0031], [4.0942, -4.1127, 7.0024], [5.7811, -5.606, 8.738], [1.9856, -3.3795, 8.7739], [5.1784, -2.1935, 8.775], [7.9912, -5.6044, 10.4776], [0.8173, -1.4886, 10.5593], [4.122, -4.1352, 10.536], [5.8876, -5.6048, 12.4002], [1.9561, -3.4026, 12.2603], [5.2212, -2.2127, 12.2679], [4.757, -0.0003, -0.0007], [7.3458, -1.4689, 0.0008], [0.8062, -9.72, 0.0], [2.5217, -0.0001, 1.7277], [8.2632, -3.5515, 1.6427], [1.9551, -7.8056, 1.7447], [4.7535, -0.0005, 3.4705], [7.348, -1.4953, 3.4882], [0.8174, -9.7205, 3.4456], [2.5401, -0.0007, 5.2084], [8.4576, -3.3894, 5.2615], [1.9831, -7.8283, 5.2313], [4.7483, -0.0004, 7.002], [7.3144, -1.482, 7.0026], [0.8722, -9.731, 7.0024], [2.5403, 0.0012, 8.7966], [8.4571, -3.3899, 8.743], [1.9841, -7.8291, 8.7736], [4.7533, -0.0007, 10.5354], [7.348, -1.495, 10.5155], [0.8168, -9.72, 10.5598], [2.5211, 0.0001, 12.2769], [8.2624, -3.5514, 12.3627], [1.9538, -7.8049, 12.2607], [1.5153, -5.6036, 0.0006], [4.0809, -7.0987, -0.0002], [7.3455, 1.469, 0.0], [9.0348, 0.001, 1.7667], [5.2181, 2.211, 1.7372], [8.263, 3.5523, 1.6414], [1.5448, -5.6036, 3.5082], [4.1208, -7.0744, 3.4696], [7.3475, 1.4958, 3.4884], [9.0172, 0.0005, 5.2561], [5.178, 2.1929, 5.2296], [8.4577, 3.3894, 5.2617], [1.532, -5.6039, 7.0028], [4.0932, -7.0969, 7.0021], [7.3137, 1.4824, 7.0024], [9.0171, 0.0008, 8.7483], [5.1768, 2.1924, 8.7753], [8.4562, 3.3901, 8.7437], [1.5448, -5.6039, 10.4961], [4.1207, -7.0746, 10.5361], [7.3476, 1.4951, 10.5161], [9.035, -0.0002, 12.2383], [5.2204, 2.2118, 12.2674], [8.2636, 3.5506, 12.3616]]}}}, {"form": 2, "energy, eV": {"r²SCAN": 0.0, "PBEsol": 0.03, "RPBE": 0.0}, "in r²SCAN": {"parts": [{"part": "Pd vacancy", "site's multiplicity and symmetry": "3, m2m"}], "its vibrations' entropy over form 1's, with thermal expansion, in k": -0.1, "its share of these defects at 300 °C": 0.45}}], "hops, with energies likewise": [{"hop": 1, "from form": 2, "to form": 1, "moves": ["Pd goes 2.6 Å, from Pd's site to Pd's site"], "saddle, eV": {"r²SCAN": 0.79, "PBEsol": 0.88, "RPBE": 0.7}, "r²SCAN Vineyard prefactor from form 1, THz": 0.23}, {"hop": 2, "from form": 2, "to form": 2, "moves": ["Pd goes 3.28 Å, from Pd's site to Pd's site"], "saddle, eV": {"r²SCAN": 0.9, "PBEsol": 1.13, "RPBE": 0.81}, "r²SCAN Vineyard prefactor from form 1, THz": 2.6e-05}], "directions": {"in the basal plane": {"the hops in one period of r²SCAN's route, each in some orientation and sense": [2, 2], "limiting hop": {"r²SCAN": 2, "PBEsol": 2, "RPBE": 2}, "migration barrier, eV": {"r²SCAN": 0.9, "PBEsol": 1.13, "RPBE": 0.81, "spread": "0.33 eV, or 35% of their mean size"}, "activation energy, with its formation, eV": {"r²SCAN": 1.8, "PBEsol": 2.24, "RPBE": 1.63, "spread": "0.61 eV, or 32% of their mean size"}, "r²SCAN migration volume": 9.6, "rates": {"r²SCAN unstable mode, i THz": 1.7, "r²SCAN Vineyard prefactor from form 1, in the fixed cell, THz": 2.6e-05, "doubt": "This prefactor is under a hundredth of our hops' median, as the saddle stiffens the fixed cell's vibrations. We haven't tested whether the harmonic approximation holds there, so these rates may be far off.", "prefactor with thermal expansion, as used, THz": 0.012, "log10 of the passages over one such saddle each way, per second, over the number of defects in the lowest form": {"100 °C": {"r²SCAN": -2.1, "PBEsol": -5.2, "RPBE": -0.8, "spread": 4.4}, "300 °C": {"r²SCAN": 2.1, "PBEsol": 0.1, "RPBE": 3.0, "spread": 2.9}, "400 °C": {"r²SCAN": 3.3, "PBEsol": 1.6, "RPBE": 4.1, "spread": 2.5}}}, "log10 of the defect's own diffusion coefficient at 300 °C, in cm²/s": {"r²SCAN": -13.1, "PBEsol": -15.0, "RPBE": -12.3}, "limiting saddle, in r²SCAN": {"moving atoms": [{"element": "Pd", "off the straight line": 0.58, "neighbours": {"Si": "2 at 2.39", "Pd": "3 at 2.76, 2 at 3.02, 2 at 3.05"}, "Bader charge": -0.35, "Bader volume": 19.6}], "structure": {"elements, in order": "Si36Pd71", "positions": [[3.1717, -1.8586, -0.0019], [6.4429, -3.7127, -0.6158], [3.3284, -5.4944, 1.7505], [3.1718, -1.8585, 3.5026], [6.4433, -3.7127, 4.1192], [3.2081, -5.6491, 5.2446], [3.1892, -1.861, 7.0366], [6.4469, -3.7255, 7.0872], [3.2337, -5.5781, 8.753], [3.1893, -1.8609, 10.4695], [6.4468, -3.7257, 10.4195], [3.2082, -5.6492, 12.2613], [0.0349, -7.4752, -0.0612], [3.2876, 1.8839, 0.0725], [-0.0352, 0.052, 1.7506], [0.035, -7.4751, 3.5621], [3.2876, 1.8839, 3.4283], [-0.0058, -0.0241, 5.2383], [0.0078, -7.4797, 7.0333], [3.2399, 1.8764, 7.0153], [-0.0169, -0.0006, 8.7529], [0.0077, -7.4798, 10.4728], [3.2398, 1.8764, 10.4911], [-0.006, -0.0239, 12.2677], [6.4848, 3.7295, -0.0076], [-0.0068, -3.7749, 0.0057], [6.5116, -0.0416, 1.7506], [6.4848, 3.7295, 3.5086], [-0.0069, -3.7748, 3.4947], [6.4224, 0.0041, 5.2234], [6.4748, 3.7232, 7.0293], [-0.0193, -3.759, 6.9878], [6.4844, 0.0034, 8.753], [6.4749, 3.7234, 10.4766], [-0.0193, -3.759, 10.5181], [6.4224, 0.0039, 12.2826], [7.9279, -5.5028, 0.0392], [0.7589, -1.519, 0.0212], [4.0931, -4.1002, -0.0697], [2.0513, -3.3456, 1.7505], [6.1414, -3.7694, 1.7511], [7.9278, -5.5027, 3.4623], [0.759, -1.519, 3.4799], [4.0933, -4.0999, 3.5709], [5.7602, -5.754, 5.2495], [1.8798, -3.4316, 5.2605], [5.0354, -2.0867, 5.2512], [7.9758, -5.5567, 6.9997], [0.7901, -1.5069, 7.0106], [4.0893, -4.1197, 6.9568], [5.7645, -5.5932, 8.753], [1.9683, -3.3953, 8.7529], [5.1532, -2.1907, 8.753], [7.9759, -5.5566, 10.5061], [0.7901, -1.507, 10.4954], [4.0891, -4.1197, 10.5491], [5.7604, -5.7533, 12.2564], [1.8799, -3.4317, 12.2456], [5.0357, -2.087, 12.2546], [4.7586, -0.0004, 0.0947], [7.2693, -1.5417, 0.0018], [0.9533, -9.7916, -0.0475], [2.5226, -0.1577, 1.7506], [8.8296, -3.1651, 1.7506], [1.9797, -7.8435, 1.7507], [4.7588, -0.0003, 3.4062], [7.2695, -1.5417, 3.4995], [0.9534, -9.7916, 3.5488], [2.5672, -0.1507, 5.2553], [8.5742, -3.3424, 5.2587], [1.974, -7.8102, 5.2478], [4.7521, 0.0413, 7.0363], [7.2954, -1.4996, 6.98], [0.8945, -9.763, 6.9944], [2.5276, -0.0678, 8.753], [8.4956, -3.36, 8.7527], [1.9421, -7.8187, 8.7531], [4.7521, 0.0413, 10.4698], [7.2953, -1.4999, 10.5258], [0.8941, -9.7629, 10.5115], [2.5669, -0.1504, 12.2506], [8.5735, -3.3427, 12.2476], [1.9747, -7.8107, 12.2579], [1.5396, -5.6026, 0.0419], [4.1064, -7.046, 0.0834], [7.3507, 1.4552, -0.0145], [9.0068, -0.0659, 1.7505], [5.3103, 2.2651, 1.7503], [8.2598, 3.486, 1.7506], [1.5397, -5.6024, 3.4591], [4.1064, -7.0461, 3.4176], [7.3505, 1.4552, 3.5154], [9.0208, -0.0439, 5.2414], [5.1804, 2.2248, 5.2163], [8.3454, 3.4535, 5.2453], [1.5178, -5.613, 7.0179], [4.0767, -7.0924, 7.0322], [7.327, 1.4602, 6.9604], [8.9951, -0.0019, 8.7532], [5.264, 2.2382, 8.753], [8.3573, 3.4076, 8.753], [1.5179, -5.613, 10.4882], [4.077, -7.0923, 10.4738], [7.327, 1.4602, 10.5458], [9.0207, -0.0449, 12.2645], [5.1804, 2.2249, 12.2897], [8.345, 3.4539, 12.2609]]}}}, "along c": {"the hops in one period of r²SCAN's route, each in some orientation and sense": [1, 1], "limiting hop": {"r²SCAN": 1, "PBEsol": 1, "RPBE": 1}, "migration barrier, eV": {"r²SCAN": 0.79, "PBEsol": 0.88, "RPBE": 0.7, "spread": "0.18 eV, or 22% of their mean size"}, "activation energy, with its formation, eV": {"r²SCAN": 1.69, "PBEsol": 1.99, "RPBE": 1.52, "spread": "0.46 eV, or 27% of their mean size"}, "r²SCAN migration volume": 4.0, "rates": {"r²SCAN unstable mode, i THz": 2.0, "r²SCAN Vineyard prefactor from form 1, in the fixed cell, THz": 0.23, "prefactor with thermal expansion, as used, THz": 3.1, "log10 of the passages over one such saddle each way, per second, over the number of defects in the lowest form": {"100 °C": {"r²SCAN": 1.9, "PBEsol": 0.6, "RPBE": 3.0, "spread": 2.4}, "300 °C": {"r²SCAN": 5.6, "PBEsol": 4.7, "RPBE": 6.3, "spread": 1.6}, "400 °C": {"r²SCAN": 6.6, "PBEsol": 5.9, "RPBE": 7.2, "spread": 1.3}}}, "log10 of the defect's own diffusion coefficient at 300 °C, in cm²/s": {"r²SCAN": -9.9, "PBEsol": -10.7, "RPBE": -9.2}, "limiting saddle, in r²SCAN": {"moving atoms": [{"element": "Pd", "off the straight line": 0.21, "neighbours": {"Si": "1 at 2.30, 1 at 2.36, 1 at 2.64", "Pd": "1 at 2.77, 2 at 2.82, 1 at 2.84"}, "Bader charge": -0.48, "Bader volume": 18.8}], "structure": {"elements, in order": "Si36Pd71", "positions": [[3.2564, -1.8793, 0.084], [6.4673, -3.6763, -0.0299], [3.1737, -5.6021, 1.7666], [3.2459, -1.8683, 3.4502], [6.4845, -3.7283, 3.5417], [3.2629, -5.6098, 5.2334], [3.2415, -1.874, 6.9972], [6.4775, -3.7396, 6.9994], [3.2448, -5.6054, 8.7576], [3.2319, -1.8806, 10.5019], [6.4914, -3.7535, 10.4616], [3.2803, -5.5855, 12.2819], [-0.0001, -7.4654, -0.0289], [3.2166, 1.8693, 0.0952], [-0.1661, -0.0341, 1.6665], [-0.0027, -7.4653, 3.5245], [3.2099, 1.8774, 3.4275], [0.0111, 0.0199, 5.241], [-0.0055, -7.4565, 6.9956], [3.2171, 1.869, 7.0016], [0.0097, -0.0068, 8.7583], [0.0132, -7.4397, 10.4912], [3.1993, 1.8669, 10.4794], [-0.0228, 0.0288, 12.2991], [6.3825, 3.5829, -0.3225], [0.0146, -3.7091, -0.078], [6.54, 0.0214, 1.7606], [6.4706, 3.7099, 3.5146], [0.0142, -3.7157, 3.5727], [6.4192, 0.0027, 5.2581], [6.4575, 3.7287, 6.9892], [0.0059, -3.7249, 6.9873], [6.4832, 0.0055, 8.7658], [6.4804, 3.7476, 10.4448], [0.0099, -3.7317, 10.5079], [6.415, -0.0377, 12.2441], [7.021, -5.7742, 0.8882], [0.8624, -1.4502, -0.0181], [4.1185, -4.1461, 0.1022], [1.9272, -3.3923, 1.7561], [5.3118, -2.2447, 1.7704], [7.952, -5.6392, 3.4912], [0.8691, -1.4433, 3.5021], [4.1154, -4.1416, 3.4459], [5.7749, -5.6317, 5.2275], [1.9966, -3.3796, 5.2448], [5.1377, -2.1778, 5.227], [7.993, -5.6247, 7.0107], [0.8827, -1.4623, 6.9888], [4.1067, -4.1293, 6.9974], [5.7817, -5.6243, 8.7391], [1.9864, -3.3749, 8.7602], [5.209, -2.2193, 8.7528], [7.999, -5.6224, 10.4921], [0.8602, -1.4719, 10.5522], [4.126, -4.1343, 10.5058], [5.8263, -5.5515, 12.3301], [2.0401, -3.3613, 12.2748], [5.1498, -2.2057, 12.2945], [4.7643, -0.0134, 0.0828], [7.3547, -1.4496, -0.0275], [0.798, -9.7131, 0.0282], [2.5132, 0.0222, 1.7411], [8.3302, -3.4292, 1.7221], [1.9155, -7.7774, 1.7436], [4.754, 0.0172, 3.4365], [7.3479, -1.4645, 3.5423], [0.8008, -9.7221, 3.4425], [2.5565, 0.0925, 5.2271], [8.4149, -3.4234, 5.2604], [1.9587, -7.8211, 5.2347], [4.7428, -0.001, 7.0316], [7.3132, -1.4799, 6.9926], [0.8398, -9.7108, 7.0129], [2.5253, 0.0307, 8.778], [8.4112, -3.4033, 8.7431], [1.9595, -7.7991, 8.7777], [4.7484, -0.0276, 10.4794], [7.3261, -1.5034, 10.5219], [0.8048, -9.7027, 10.5266], [2.5624, 0.0969, 12.2752], [8.3224, -3.5128, 12.328], [1.9576, -7.8054, 12.2621], [1.5161, -5.5829, -0.0307], [4.0921, -7.0672, 0.0558], [7.3471, 1.446, -0.0824], [9.0352, 0.0321, 1.7564], [5.3558, 2.2878, 1.7306], [8.5792, 3.2472, 1.7464], [1.5122, -5.5941, 3.5342], [4.1001, -7.0807, 3.4414], [7.3361, 1.4726, 3.5579], [9.0216, 0.0035, 5.2918], [5.1361, 2.1891, 5.2375], [8.4676, 3.3978, 5.2658], [1.5351, -5.5956, 7.0034], [4.0807, -7.095, 7.0021], [7.3093, 1.4922, 6.9972], [9.0134, 0.0175, 8.7673], [5.1868, 2.2036, 8.7727], [8.4901, 3.3635, 8.7567], [1.556, -5.5773, 10.5189], [4.1202, -7.0813, 10.5373], [7.3107, 1.5083, 10.5557], [9.0347, -0.0222, 12.2026], [5.0215, 2.1019, 12.2819], [8.4145, 3.4887, 12.3123]]}}}}, "for reference, copper's vacancy, calculated alike": {"migration barrier, eV": {"r²SCAN": 0.81, "PBEsol": 0.82, "RPBE": 0.69}, "activation energy, with its formation, eV": {"r²SCAN": 1.96, "PBEsol": 2.07, "RPBE": 1.68}}, "doubts": ["Some of these results are doubtful; see the notes after them."], "notes_on_the_results": {"doubts": ["The crystal distorts easily: one vacancy or antisite can shift half of the bulk cell's atoms by about 0.08 Å or more, so its defects' energies and entropies may depend on the cell more than most crystals' do.", "The perfect crystal is close to unstable: its cell's softest vibration, of 0.4 THz, goes to 0.8i THz when its lengths grow by 1%. So its harmonic entropies and prefactors, and the numbers of defects and rates that rest on them, may be off tenfold or more."]}, "run_times": ["r²SCAN relaxation of the crystal, and its stresses in each functional, in our DFT code (9 atoms): 95 s on 16 vCPUs (AMD EPYC).", "r²SCAN relaxation in our DFT code (108 atoms): 14 s on 16 vCPUs (AMD EPYC).", "r²SCAN single point, with a search for lower electronic states, in our DFT code, 3 runs (107 to 108 atoms): 22 to 25 s each on one H200.", "PBEsol single point, with a search for lower electronic states, in our DFT code, 3 runs (107 to 108 atoms): 16 to 23 s each on one H200.", "RPBE single point, with a search for lower electronic states, in our DFT code, 3 runs (107 to 108 atoms): 17 to 21 s each on one H200.", "r²SCAN vibrations in our DFT code, 4 runs (107 to 108 atoms): 31 to 1,489 s each on one H200.", "search for forms and paths on a learned potential (107 atoms): 345 s on 16 vCPUs (Intel Xeon).", "r²SCAN single points on proposed structures in our DFT code (107 atoms): 352 s on 16 vCPUs (AMD EPYC).", "r²SCAN relaxation in our DFT code, 2 runs (107 atoms): 9 to 12 s each on one H200.", "r²SCAN climbing-image elastic band in our DFT code, 2 runs (107 atoms): 938 to 1,814 s each on 16 vCPUs (AMD EPYC).", "r²SCAN vibrations, for some of the atoms, in our DFT code, 3 runs (107 atoms): 125 to 186 s each on one H100.", "r²SCAN single point, with a search for lower electronic states, in our DFT code, 2 runs (107 atoms): 517 to 712 s each on 16 vCPUs (AMD EPYC).", "PBEsol single point, with a search for lower electronic states, in our DFT code, 2 runs (107 atoms): 318 to 346 s each on 16 vCPUs (AMD EPYC).", "RPBE single point, with a search for lower electronic states, in our DFT code, 2 runs (107 atoms): 317 to 356 s each on 16 vCPUs (AMD EPYC)."]}